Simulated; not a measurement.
{"formula": "In4Ge", "space_group": "C2/m", "property": "relaxed structure and formation energy", "method": {"name": "r²SCAN", "program": "dft", "known_error": "On alloys and other crystals with few anions or none in our tests, it missed measured formation enthalpies by 0.05 eV per atom and volumes by 1.5% on average. Its competing phases and elements may have used one too. Put on one zero, their energies agreed within 0.13 meV per atom in nine of ten, but about one magnetic run in fifty ended in another state."}, "notes": ["DFT took every step of the relaxation. No distortion of lower symmetry was looked for, except any that an order of spins or orbitals brings, so the crystal may be unstable against one.", "The hull is built from a list of measured and predicted phases of these elements, in the same method. Most of those were relaxed by a learned potential and then loosely by DFT, which in a few left the potential's cell as it was.", "The states at the Fermi level are averaged over about 0.1 eV.", "A label such as In1 counts that element's sites, in the structure's order."], "caution": "Some of these results are doubtful; see the notes after them.", "structure": {"cell": {"a": 5.563, "b": 3.271, "c": 13.84, "beta": 90.82}, "sites": [["In", "4i", 0.1638, 0.5, 0.6023], ["In", "4i", 0.3417, 0, 0.176], ["Ge", "2a", 0, 0, 0]], "relaxed_in": "r²SCAN", "before_relaxation": {"source": "a guess, made by putting other elements into another crystal's structure, and relaxing or resizing it with learned potentials", "space_group": "C2/m", "cell": {"a": 5.581, "b": 3.382, "c": 13.124, "beta": 93.56}, "sites": [["In", "4i", 0.2213, 0, 0.6078], ["In", "4i", 0.3653, 0, 0.1817], ["Ge", "2a", 0, 0, 0]]}}, "values": {"formation_energy_eV_per_atom": 0.114, "energy_above_hull_meV_per_atom": 129, "cohesive_energy_eV_per_atom": 2.58, "band_gap_eV": 0.0, "states_at_fermi_level_per_eV_per_atom": 0.38, "unenhanced_sommerfeld_coefficient_mJ_per_K2_per_mol_of_atoms": 0.89, "density_g_per_cm3": 7.01, "volume_Å3_per_atom": 25.18, "magnetic_order": "none", "dimensions_of_bonding": 3, "is_polar": false, "nearest_neighbours_Å": {"In–Ge": 3.07, "In–In": 3.07}, "neighbours": {"In1": "10 In at 3.07 to 3.42 Å", "In2": "7 In (1 at 3.07, 4 at 3.23 and 2 at 3.27 Å) and 3 Ge at 3.07 Å", "Ge": "6 In at 3.07 Å"}, "shortest_distances_of_other_pairs_Å": {"Ge–Ge": 3.23}, "lowest_mixture_of_other_formulas": [{"formula": "In", "space_group": "Cmce", "share_of_atoms": 0.8, "formation_energy_eV_per_atom": -0.019, "lies_below_the_elements_reference": true, "structure_is_by_analogy": true}, {"formula": "Ge", "share_of_atoms": 0.2}], "energy_above_that_mixture_meV_per_atom": 129, "lower_form_from_a_second_start": {"space_group": "C2/m", "cell": {"a": 7.644, "b": 3.245, "c": 10.66, "beta": 72.96}, "sites": [["In", "4i", 0.0963, 0.5, 0.6081], ["In", "4i", 0.2121, 0, 0.1741], ["Ge", "2a", 0, 0, 0]]}}, "notes_on_the_results": {"notes": ["The crystal's relaxation moved far from the starting structure.", "Started from a learned potential's guess instead, DFT relaxes the crystal into another form, with space group C2/m and 25.28 Å³ per atom, which is 40 meV per atom lower, and which the energy above the hull doesn't count.", "Neighbours in that form: In1 has 8 In at 3.08 to 3.25 Å [hexagonal bipyramid]. In2 has 3 Ge (1 at 2.80 and 2 at 2.92 Å) and 5 In (1 at 3.09, 2 at 3.22 and 2 at 3.25 Å). Ge has 6 In (2 at 2.80 and 4 at 2.92 Å). The shortest Ge–Ge distance is 3.25 Å.", "The other values and the later notes are of the crystal, and not of that form.", "The formation energy is relative to tetragonal In and diamond Ge.", "Another structure of this formula, one built by analogy with a form of In₄Pb, in space group C2/m too but with its atoms arranged differently, lies 18 meV per atom above the crystal.", "No lower state came from starting with parallel or opposed spins."]}, "run_times": {"relaxation_and_ground_state": ["The learned potential PET-MAD, first guess at the structure, which DFT may not use (5 atoms): 12 s on 4 vCPUs (Intel Xeon).", "r²SCAN single point, 10 runs (5 atoms): from 8 s (288 k-points, light settings) to 16 s (288 k-points, spin-polarised, light settings) on 4 vCPUs (AMD EPYC), summing to 2.1 min.", "r²SCAN single point, 4 runs (10 atoms, 144 k-points, spin-polarised, light settings): 6 to 15 s each on 16 vCPUs (AMD EPYC), summing to 38 s.", "r²SCAN relaxation, 5 runs (5 atoms): from 9 s (288 k-points, 7 steps) to 52 s (768 k-points, 22 steps) on 16 vCPUs (AMD EPYC), summing to 2.1 min.", "r²SCAN relaxation, 2 runs (5 atoms, 128 k-points): 16 s (6 steps) and 19 s (9 steps) on 4 vCPUs (AMD EPYC).", "r²SCAN single point with band energies (5 atoms, 384 k-points, bands at 432 k-points): 13 s on 16 vCPUs (AMD EPYC).", "Together these used 59 vCPU-minutes."]}}